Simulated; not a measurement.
{"material": "amorphous Ta₄₀Si₃₆Sc₂₄ oxide", "family": "silicate, aluminate and oxynitride glasses", "design": {"Al": 0, "Mg": 0, "Sr": 0, "La": 0, "Y": 0, "Sc": 24, "Ta": 40, "Ti": 0, "nitrogen": 0}, "nominal_atomic_percent": {"Ta": 12.99, "Si": 11.69, "Sc": 7.79, "O": 67.53}, "method": "One small cell of this glass, which a learned potential quenched from the melt. r²SCAN in the DFT code relaxed the atoms without spin, in a cell whose volume the potential had set, and HSE06 was run on the result. A gap lies between a cell's highest filled and lowest empty levels at Γ, so tail and defect states count. The formation energy is from the elements' crystals and O₂ and N₂ molecules, with no correction. The quench is many orders of magnitude faster than any real melt's, and the glass has no hydrogen or pores, so a deposited film may be denser or lighter. This composition may crystallise or unmix when it is really melted.", "check_against_measurements": "None of these values has been checked against measurements.", "atoms_in_the_cell": {"O": 52, "Sc": 6, "Si": 9, "Ta": 10}, "shows_crystalline_order": false, "formation_energy_ev_per_atom": -3.086, "r2scan_gap_ev": 3.765, "hse06_gap_ev": 4.929, "relaxation": {"converged": true, "steps": 12, "energy_change_ev": -0.309, "largest_force_left_ev_per_angstrom": 0.03}, "structure_from_the_learned_potential": {"cubic_cell_side_angstrom": 10.334, "positions_angstrom": {"O": [[10.279, 0.116, 1.668], [1.933, 3.824, 2.052], [9.297, 6.926, 4.137], [6.664, 6.852, 8.959], [10.04, 5.092, 1.911], [1.494, 5.074, 9.284], [0.159, 2.167, 10.282], [1.545, 4.882, 6.663], [2.913, 9.468, 4.436], [8.041, 1.281, 0.795], [7.801, 9.255, 4.816], [6.198, 9.522, 2.314], [9.698, 9.902, 6.882], [7.318, 9.299, 8.039], [9.845, 2.522, 2.399], [5.141, 1.562, 3.975], [1.815, 8.843, 1.697], [7.291, 3.436, 7.115], [5.091, 4.71, 7.934], [4.856, 7.572, 0.838], [0.312, 9.421, 4.408], [2.702, 1.205, 2.375], [1.091, 2.369, 7.365], [3.062, 0.414, 7.17], [8.233, 7.254, 6.756], [3.558, 6.857, 8.958], [5.219, 9.826, 5.388], [1.698, 1.305, 4.982], [7.301, 3.318, 9.735], [9.385, 7.508, 1.245], [5.654, 4.126, 5.367], [4.546, 4.674, 0.38], [2.873, 2.491, 9.529], [4.572, 4.251, 3.108], [9.517, 3.845, 8.44], [7.623, 1.521, 3.86], [8.397, 1.4, 8.248], [4.866, 2.21, 7.057], [3.805, 6.057, 5.123], [5.702, 1.289, 9.547], [4.903, 7.714, 3.543], [5.649, 7.594, 6.67], [7.004, 7.004, 2.068], [5.809, 2.521, 1.514], [7.701, 4.647, 3.171], [1.248, 7.967, 9.556], [0.387, 3.944, 4.259], [3.561, 10.018, 9.682], [0.535, 7.716, 6.506], [3.241, 3.402, 5.161], [9.44, 9.698, 9.539], [2.91, 8.105, 6.648]], "Sc": [[1.76, 6.625, 7.791], [3.805, 1.15, 5.348], [1.498, 9.644, 6.228], [6.446, 3.131, 3.384], [3.132, 8.291, 0.084], [3.692, 3.174, 1.568]], "Si": [[5.714, 7.94, 2.172], [9.604, 1.539, 1.164], [8.172, 2.992, 8.388], [0.448, 3.839, 2.612], [6.691, 2.059, 0.262], [4.24, 4.61, 4.626], [8.707, 10.161, 8.149], [6.962, 7.75, 7.617], [5.712, 3.608, 6.931]], "Ta": [[3.957, 1.195, 8.696], [0.113, 8.76, 0.508], [1.694, 10.225, 3.157], [1.41, 3.304, 5.707], [9.335, 8.265, 5.498], [5.044, 5.884, 9.457], [0.975, 3.361, 9.014], [4.292, 7.987, 5.396], [6.5, 0.071, 3.994], [8.606, 6.141, 2.605]]}}, "structure_relaxed_by_dft": {"cubic_cell_side_angstrom": 10.334, "positions_angstrom": {"O": [[10.303, 0.165, 1.763], [1.909, 3.792, 1.884], [9.275, 6.826, 4.221], [6.659, 6.817, 9.003], [10.01, 5.139, 1.796], [1.512, 4.986, 9.156], [0.157, 2.084, 10.263], [1.524, 5.069, 6.458], [2.927, 9.539, 4.443], [8.037, 1.273, 0.813], [7.763, 9.178, 4.801], [6.254, 9.534, 2.227], [9.611, 9.882, 6.893], [7.288, 9.29, 8.131], [9.82, 2.588, 2.348], [5.159, 1.514, 3.985], [1.823, 8.887, 1.718], [7.29, 3.412, 7.14], [5.072, 4.685, 7.92], [4.84, 7.544, 0.855], [0.308, 9.339, 4.5], [2.767, 1.2, 2.295], [1.102, 2.507, 7.234], [2.974, 0.455, 7.144], [8.233, 7.274, 6.82], [3.532, 6.856, 8.973], [5.23, 9.837, 5.46], [1.649, 1.386, 4.763], [7.298, 3.308, 9.761], [9.404, 7.599, 1.377], [5.677, 4.083, 5.378], [4.557, 4.655, 0.351], [2.841, 2.417, 9.437], [4.607, 4.252, 3.113], [9.518, 3.815, 8.457], [7.641, 1.422, 3.807], [8.377, 1.379, 8.301], [4.868, 2.172, 7.061], [3.915, 6.086, 5.114], [5.65, 1.308, 9.602], [4.982, 7.846, 3.572], [5.65, 7.592, 6.728], [7.001, 6.962, 2.099], [5.839, 2.52, 1.556], [7.74, 4.6, 3.217], [1.229, 7.914, 9.645], [0.431, 4.066, 4.121], [3.512, 9.967, 9.665], [0.499, 7.738, 6.632], [3.249, 3.448, 5.152], [9.469, 9.693, 9.573], [2.92, 8.104, 6.634]], "Sc": [[1.721, 6.646, 7.824], [3.799, 1.124, 5.344], [1.474, 9.555, 6.226], [6.491, 3.052, 3.427], [3.097, 8.281, 0.163], [3.745, 3.204, 1.579]], "Si": [[5.743, 7.956, 2.145], [9.598, 1.531, 1.167], [8.163, 2.972, 8.418], [0.44, 3.892, 2.49], [6.687, 2.046, 0.281], [4.305, 4.629, 4.635], [8.693, 10.136, 8.2], [6.969, 7.744, 7.689], [5.709, 3.561, 6.939]], "Ta": [[3.937, 1.125, 8.679], [0.136, 8.79, 0.591], [1.691, 0.07, 3.206], [1.412, 3.482, 5.607], [9.305, 8.252, 5.511], [5.015, 5.867, 9.42], [0.966, 3.278, 8.98], [4.351, 8.028, 5.423], [6.487, 0.009, 3.958], [8.601, 6.11, 2.651]]}}, "run_times": ["a learned potential's quench at 7 K/ps in LAMMPS, 4 melts to a run, 4 runs (397 to 403 atoms): 3,892 to 3,955 s each on 4 vCPUs (AMD EPYC).", "a learned potential's quench of 6 small cells in LAMMPS (77 atoms): 203 s on 4 vCPUs (AMD EPYC).", "r²SCAN relaxation, 6 runs (77 atoms): 33 to 168 s each on 16 vCPUs (AMD EPYC, Intel Xeon).", "r²SCAN single point, 6 runs (77 atoms): 6 to 21 s each on 16 vCPUs (AMD EPYC, Intel Xeon).", "HSE06 single point, 6 runs (77 atoms): 34 to 95 s each on 16 vCPUs (AMD EPYC, Intel Xeon)."]}